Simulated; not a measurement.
{"reaction": "Ta(OH)3Br2 + H2O → Ta(OH)4Br + HBr", "what": "Protolysis in the gas: the OH of H2O takes the place of Br on Ta, and that leaves with its H.", "about": "One reaction of two uncharged molecules in the gas. The first is a precursor for atomic layer or chemical vapour deposition, a fragment of one or the product of its earlier exchanges, and the other a co-reactant, etchant, by-product or radical that it may meet. Such reactions run where doses overlap, and are only analogues of those on a surface. The reaction was listed by rule, so the same pair may react faster in another way, and its molecules may never have been made. Each is taken as a monomer, though some, such as BH3 and many of Al's, dimerise. Formulas show which atoms are joined, and no multiple bonds.", "method": {"program": "PySCF 2.15.1, in Gaussian basis sets with density fitting. Elements beyond Kr have scalar-relativistic core potentials, and lighter ones no relativity.", "search": "The learned potential OrbMol-v2 searched each molecule's shapes, conformers and spins. It sought the path from random guesses with the bonds half made, and by drawing the free molecules together, and followed each saddle down on both sides. Isomers of one complex are taken to interconvert freely.", "structures": "The lowest few forms of each molecule and the lowest path's saddles were relaxed in ωB97X-D3(BJ), in def2-TZVP with def2-SVP on C and H. So were that path's intermediates, and the reactants' complex and the deepest one where the potential binds them by over 34 kJ/mol, in one whole spin. That functional also gave the harmonic vibrations (by finite differences), the dipoles, the Mayer bond orders and the Hirshfeld charges, whose free atoms are spherical, spin-restricted Hartree–Fock ones.", "energies": "Single points on those structures in def2-TZVPD, with no counterpoise correction. ωB97M-V is the main method, and each molecule has the spin that is lowest in it. Open shells are unrestricted, and so is a singlet saddle, pair's complex or molecule with a partly filled d shell, where ωB97X-D3(BJ) finds that lower. Those states were tested for stability only in that functional, from which the others start. The d⁰ molecules of Cr, Ru and Os were tested too, unless a doubt says otherwise, but are taken as open shells only where all four functionals prefer that by 8 kJ/mol or more, since exact exchange favours it. Other singlet molecules are restricted and untested. r²SCAN has no exact exchange, and usually puts barriers too low. Spin–orbit coupling is left out, but for the levels of free O, OH and halogen atoms, which are from separate first-order PBE0 runs in our DFT code.", "CCSD(T)": "On restricted Hartree–Fock orbitals with a frozen core, in def2-TZVPP, plus MP2's change on going to def2-QZVPP. It isn't extrapolated to a complete basis. Transition metals' outer s and p shells, and the d shells of Ga to Br and In to I, are correlated in these valence bases with no counterpoise correction, which overbinds their saddles and complexes (by up to 26 kJ/mol, or 39%, in a few tests in MP2).", "thermal_terms": "Ideal gases at 1 bar, of rigid rotors with unscaled harmonic vibrations, each in one conformer. The entropy of modes under about 100 cm⁻¹ is damped by Grimme's formula. All the methods share these terms.", "rates": "Transition-state theory from the free reactants over each saddle, with Eckart's tunnelling. That is in series with their meeting, as hard spheres 5 Å across, and with the products' parting, by detailed balance with such a meeting (or for a single product, with its falling apart at kT/h). They're forward rates, in the limit of high pressure, with any complex in a steady state. An error of 10 kJ/mol changes one eightfold at 300 °C. The shared entropies' error can be tenfold too, and isn't in the spread."}, "known_errors": ["Against measurements on small molecules, ωB97M-V missed three of our five marks. Its reaction enthalpies are off by 7 kJ/mol on average (8%) in 27 cases with no transition metal, which passed, and by 20 (24%) in 14 with one, which missed. Its 16 rates of abstraction are off threefold on average, which passed. Its 12 other rates are off twentyfold, and their changes between like cases by 106%, which missed. The worst are its only two of transition metals: Ti(NMe2)4 with NH3 is ten million times too slow, for no known reason, and Fe(CO)4 with H2, which changes spin, 20,000 times too fast. Its 20 activation energies are off by 7 kJ/mol (42%), which missed. In that order CCSD(T), which lacks that Ti case, is off by 6%, 16%, elevenfold, eightfold and 21%. Four more cases have no calculated rate. Nearly all the rates are of silanes and germanes, and none is of Mo, W, Ru, Rh or Ir, nor of an exchange between centres, a silylation, an addition to an oxo or a transfer of O.", "In 47 random cases with a rate, most of them small, a separate search from other random starts gave one over ten times higher in 1 (2%), by 300,000 times, and over ten times lower in 2.", "DFT refines only the potential's lowest saddle for a stage, unless that fails. "], "molecules": {"Ta(OH)3Br2": {"spin": "singlet", "reacting_bonds": ["Ta–Br 2.45 Å, order 1.09"], "charges_e": ["Ta +0.73"], "dipole_D": 1.69, "symmetry_number": 1}, "H2O": {"spin": "singlet", "reacting_bonds": ["H–O 0.96 Å, order 1.00"], "dipole_D": 2.05, "symmetry_number": 2}, "Ta(OH)4Br": {"search": "This form is from a further search, which started from a like molecule's form. It's 3 kJ/mol under the first search's in ωB97M-V, from which the path was sought.", "spin": "singlet", "reacting_bonds": ["Ta–O 1.90 Å, order 1.17"], "charges_e": ["Ta +0.85"], "dipole_D": 2.0, "symmetry_number": 3}, "HBr": {"spin": "singlet", "reacting_bonds": ["H–Br 1.42 Å, order 0.99"], "dipole_D": 0.95, "symmetry_number": 1}}, "reaction_enthalpy_at_298_K_kJ_mol": {"ωB97M-V": -2.0, "PW6B95-D3(BJ)": 7.5, "PBE0-D3(BJ)": 9.7, "r²SCAN-D4": 6.0, "CCSD(T)": 1.6, "range": "11.7 kJ/mol, of values near zero", "signs": "too near zero to tell"}, "of_which_zero_point_kJ_mol": -9.7, "reaction_entropy_at_298_K_J_mol_K": -10.1, "ωB97M-V_reaction_free_energy_at_1_bar_kJ_mol": {"100 °C": 1.6, "200 °C": 2.3, "300 °C": 2.7, "400 °C": 3.0}, "paths": [{"whole_spin": "singlet", "tries": 444, "path": "The lowest that one search found. A lower one may exist.", "another_search": "Those tries were in two searches, and the other's path is 0.8 powers of ten slower at 300 °C in ωB97M-V.", "stages": [{"saddle_between": "the reactants' complex and an intermediate that of the reacting bonds has only the old H–O and the new Ta–O, by descents in DFT", "imaginary_mode_cm-1": "80i", "enthalpy_over_the_free_reactants_at_298_K_kJ_mol": {"ωB97M-V": -15.4, "PW6B95-D3(BJ)": -9.8, "PBE0-D3(BJ)": -15.4, "r²SCAN-D4": -18.5, "CCSD(T)": -11.4, "range": "8.7 kJ/mol, 62% of their mean size", "signs": "agree"}, "of_which_zero_point_kJ_mol": 5.4, "entropy_at_298_K_J_mol_K": -160.3, "parting": ["Ta–Br 3.46 Å, order 0.25", "H–O 1.02 Å, order 0.80"], "forming": ["Ta–O 2.20 Å, order 0.49", "H–Br 2.05 Å, order 0.24"], "charge_on_the_first_reactants_atoms_e": -0.14, "structure_Å": "Ta 0.00 0.00 0.00; Br -3.18 0.36 -1.33; Br 1.59 1.43 1.27; O -0.08 0.43 -1.81; H -0.98 0.53 -2.19; O -1.31 -0.98 0.89; H -2.24 -0.89 0.59; O 1.26 -1.35 -0.10; H 2.15 -1.70 -0.09; O -1.26 1.75 0.45; H -2.10 1.61 -0.10; H -0.92 2.65 0.36"}, {"saddle_between": "an intermediate that of the reacting bonds has only the old H–O and the new Ta–O and the products' complex, by descents in DFT", "imaginary_mode_cm-1": "404i", "enthalpy_over_the_free_reactants_at_298_K_kJ_mol": {"ωB97M-V": -19.6, "PW6B95-D3(BJ)": -12.6, "PBE0-D3(BJ)": -24.4, "r²SCAN-D4": -31.7, "CCSD(T)": -16.1, "range": "19.1 kJ/mol, 91% of their mean size", "signs": "agree"}, "of_which_zero_point_kJ_mol": -7.4, "entropy_at_298_K_J_mol_K": -152.0, "parting": ["Ta–Br 4.09 Å, order 0.04", "H–O 1.30 Å, order 0.32"], "forming": ["Ta–O 2.05 Å, order 0.74", "H–Br 1.62 Å, order 0.68"], "charge_on_the_first_reactants_atoms_e": -0.01, "structure_Å": "Ta 0.00 0.00 0.00; Br -3.19 0.69 2.45; Br 2.00 1.43 0.53; O -1.06 0.23 -1.54; H -1.83 0.80 -1.59; O -0.80 -1.08 1.28; H -1.58 -0.84 1.83; O 1.16 -1.26 -0.73; H 2.03 -1.56 -0.99; O -0.99 1.60 0.81; H -0.52 2.37 1.16; H -2.01 1.32 1.56"}], "lowest_complexes_found": [{"what": "the reactants' complex", "enthalpy_over_the_free_reactants_at_298_K_kJ_mol": {"ωB97M-V": -68.4, "PW6B95-D3(BJ)": -60.3, "PBE0-D3(BJ)": -59.6, "r²SCAN-D4": -61.2, "range": "8.8 kJ/mol, 14% of their mean size", "signs": "agree"}, "entropy_at_298_K_J_mol_K": -133.4, "parting": ["Ta–Br 2.58 Å, order 0.88", "H–O 0.97 Å, order 0.94"], "forming": ["Ta–O 2.31 Å, order 0.38", "H–Br 2.54 Å, order 0.03"], "charge_on_the_first_reactants_atoms_e": -0.19}, {"what": "an intermediate that of the reacting bonds has only the old H–O and the new Ta–O", "enthalpy_over_the_free_reactants_at_298_K_kJ_mol": {"ωB97M-V": -17.2, "PW6B95-D3(BJ)": -10.1, "PBE0-D3(BJ)": -18.3, "r²SCAN-D4": -22.1, "range": "12.0 kJ/mol, 71% of their mean size", "signs": "agree"}, "entropy_at_298_K_J_mol_K": -149.7, "parting": ["Ta–Br 3.68 Å, order 0.14", "H–O 1.03 Å, order 0.76"], "forming": ["Ta–O 2.18 Å, order 0.52", "H–Br 2.00 Å, order 0.30"], "charge_on_the_first_reactants_atoms_e": -0.12}]}], "rates": {"°C": [100, 200, 300, 400], "log10_rate_constant_cm3_per_molecule_and_s": {"ωB97M-V": [-12.7, -13.0, -13.2, -13.3], "PW6B95-D3(BJ)": [-13.5, -13.7, -13.7, -13.8], "PBE0-D3(BJ)": [-12.7, -13.0, -13.2, -13.3], "r²SCAN-D4": [-12.3, -12.6, -12.9, -13.0], "CCSD(T)": [-13.3, -13.5, -13.6, -13.6], "range": [1.2, 1.1, 0.8, 0.8]}, "ωB97M-V_log10_chance_per_collision": [-3.4, -3.8, -4.0, -4.2], "ωB97M-V_limited_at_300_°C_by": "a saddle", "ωB97M-V_tunnelling_factor_at_the_highest_saddle": [1.0, 1.0, 1.0, 1.0]}, "doubts": ["Some of these results are doubtful; see the notes after them."], "notes_on_the_results": {"doubts": ["Its highest saddle lies below the free reactants in electronic energy, where transition-state theory overstates the rate. No barrier was sought on the way into the complex before it."]}, "run_times": ["search over shapes, conformers and spins, with the learned potential OrbMol-v2, 4 runs (2 to 10 atoms): 13 to 54 s each on 4 vCPUs (AMD EPYC, Intel Xeon).", "ωB97X-D3(BJ) relaxations and vibrations, and single points in four functionals, in PySCF, 3 runs (9 to 10 atoms): 652 to 1,344 s each on 8 vCPUs (AMD EPYC, Intel Xeon).", "ωB97X-D3(BJ) relaxations and vibrations, and single points in four functionals, in PySCF, 2 runs (2 to 3 atoms): 10 to 18 s each on 4 vCPUs (AMD EPYC).", "search for a reaction's path, with the learned potential OrbMol-v2, 2 runs (12 atoms): 472 to 508 s each on 16 vCPUs (AMD EPYC, Intel Xeon).", "ωB97X-D3(BJ) saddle search and vibrations, and single points in four functionals, in PySCF, 3 runs (12 atoms): 3,181 to 4,568 s each on 8 vCPUs (AMD EPYC).", "ωB97X-D3(BJ) relaxation of a complex, its vibrations, and single points in four functionals, in PySCF, 3 runs (12 atoms): 1,447 to 4,202 s each on 8 vCPUs (AMD EPYC).", "CCSD(T) in a triple-zeta basis, and MP2 in that and a quadruple-zeta one, in PySCF, 3 runs (12 atoms): 3,739 to 8,293 s each on 32 vCPUs (AMD EPYC).", "CCSD(T) in a triple-zeta basis, and MP2 in that and a quadruple-zeta one, in PySCF, 2 runs (9 to 10 atoms): 961 to 2,096 s each on 16 vCPUs (AMD EPYC, Intel Xeon).", "CCSD(T) in a triple-zeta basis, and MP2 in that and a quadruple-zeta one, in PySCF, 2 runs (2 to 3 atoms): 5 to 6 s each on 4 vCPUs (AMD EPYC)."]}